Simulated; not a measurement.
{"series": "The wires of W (bcc) along [100]", "what_changes": "the diameter, and with it the cross-section's shape and any surplus element", "about": "These values are gathered from the members' own records, and the series may have further members that aren't given here. A pair of members is compared in the methods that have both. The methods disagree on it if two put it in opposite orders, each by more than any stated margin, and it's otherwise too close to tell if one is within that margin. Signs are counted likewise. A percentage is null where the mean size is within the margin. Agreement between methods doesn't show that they're right.", "quantities": [{"quantity": "the ballistic conductance per area along [100], in 1/(fΩ m²)", "methods_and_checks": [{"for": ["0.44 nm, of W3", "1.70 nm, of W45"], "about": "Plane-wave DFT in VASP, for perfect, free-standing cuts through the crystal, relaxed in r²SCAN in their shortest repeat, and scaled to each other method's lattice. Sizes are nominal. The ballistic conductance counts the open channels at 300 K, and isn't a resistivity. It hasn't been checked against measurements."}, {"for": ["0.62 nm, of W6", "0.76 nm, of W9", "1.01 nm, of W16", "1.27 nm, of W25"], "about": "Plane-wave DFT in VASP, for perfect, free-standing cuts through the crystal, relaxed in r²SCAN in their shortest repeat, and scaled to each other method's lattice. PBEsol+SOC has spin–orbit coupling. Sizes are nominal. The ballistic conductance counts the open channels at 300 K, and isn't a resistivity. It hasn't been checked against measurements."}], "members": [{"member": "0.44 nm, of W3", "note": "It has moments in r²SCAN, unlike the bulk in these runs. r²SCAN tends to overestimate a metal's moments, so they may be too large or spurious. In r²SCAN the conductance changes by over half within 0.1 eV of the chemical potential, so a small error in the levels would move it much. In r²SCAN a start from larger moments didn't settle or gave no result.", "r²SCAN": 0.695, "PBEsol": 1.74, "RPBE": 1.52}, {"member": "0.62 nm, of W6", "note": "In r²SCAN, PBEsol, RPBE and PBEsol+SOC the conductance changes by over half within 0.1 eV of the chemical potential, so a small error in the levels would move it much.", "r²SCAN": 1.42, "PBEsol": 1.36, "RPBE": 1.33, "PBEsol+SOC": 0.899}, {"member": "0.76 nm, of W9", "r²SCAN": 2.2, "PBEsol": 2.2, "RPBE": 2.15, "PBEsol+SOC": 1.96}, {"member": "1.01 nm, of W16", "r²SCAN": 1.31, "PBEsol": 1.49, "RPBE": 1.31, "PBEsol+SOC": 1.03}, {"member": "1.27 nm, of W25", "r²SCAN": 1.12, "PBEsol": 1.15, "RPBE": 1.11, "PBEsol+SOC": 1.07}, {"member": "1.70 nm, of W45", "r²SCAN": 0.882, "PBEsol": 0.951, "RPBE": 0.893}], "agreement": {"margin": 0.03, "all methods": {"on_each_member's_sign": {"agree": 6, "disagree": 0}, "on_each_pair's_order": {"agree": 8, "disagree": 7}}, "PBEsol against r²SCAN": {"on_each_member's_sign": {"agree": 6, "disagree": 0}, "on_each_pair's_order": {"agree": 10, "disagree": 5}, "mean_difference": 0.211, "mean_absolute_difference_as_percent_of_the_mean_size": 18.1, "mean_absolute_difference_in_changes_between_members_as_percent_of_their_mean_size": 65.4}, "RPBE against r²SCAN": {"on_each_member's_sign": {"agree": 6, "disagree": 0}, "on_each_pair's_order": {"agree": 10, "disagree": 4, "too_close_to_tell": 1}, "mean_difference": 0.114, "mean_absolute_difference_as_percent_of_the_mean_size": 12.9, "mean_absolute_difference_in_changes_between_members_as_percent_of_their_mean_size": 51.1}, "PBEsol+SOC against r²SCAN": {"on_each_member's_sign": {"agree": 4, "disagree": 0}, "on_each_pair's_order": {"agree": 3, "disagree": 3}, "mean_difference": -0.273, "mean_absolute_difference_as_percent_of_the_mean_size": 18.0, "mean_absolute_difference_in_changes_between_members_as_percent_of_their_mean_size": 43.4}}}, {"quantity": "the excess energy over the bulk and any surplus element, for the nominal surface, in J/m²", "methods_and_checks": [{"for": ["0.44 nm, of W3", "1.70 nm, of W45"], "about": "Plane-wave DFT in VASP, for perfect, free-standing cuts through the crystal, relaxed in r²SCAN in their shortest repeat, and scaled to each other method's lattice. Sizes are nominal. The ballistic conductance counts the open channels at 300 K, and isn't a resistivity. It hasn't been checked against measurements."}, {"for": ["0.62 nm, of W6", "0.76 nm, of W9", "1.01 nm, of W16", "1.27 nm, of W25"], "about": "Plane-wave DFT in VASP, for perfect, free-standing cuts through the crystal, relaxed in r²SCAN in their shortest repeat, and scaled to each other method's lattice. PBEsol+SOC has spin–orbit coupling. Sizes are nominal. The ballistic conductance counts the open channels at 300 K, and isn't a resistivity. It hasn't been checked against measurements."}], "members": [{"member": "0.44 nm, of W3", "note": "It has moments in r²SCAN, unlike the bulk in these runs. r²SCAN tends to overestimate a metal's moments, so they may be too large or spurious. In r²SCAN the conductance changes by over half within 0.1 eV of the chemical potential, so a small error in the levels would move it much. In r²SCAN a start from larger moments didn't settle or gave no result.", "r²SCAN": 3.77, "PBEsol": 3.91, "RPBE": 3.29}, {"member": "0.62 nm, of W6", "note": "In r²SCAN, PBEsol, RPBE and PBEsol+SOC the conductance changes by over half within 0.1 eV of the chemical potential, so a small error in the levels would move it much.", "r²SCAN": 3.66, "PBEsol": 3.76, "RPBE": 3.19}, {"member": "0.76 nm, of W9", "r²SCAN": 3.74, "PBEsol": 3.79, "RPBE": 3.26}, {"member": "1.01 nm, of W16", "r²SCAN": 3.78, "PBEsol": 3.84, "RPBE": 3.3}, {"member": "1.27 nm, of W25", "r²SCAN": 3.79, "PBEsol": 3.86, "RPBE": 3.32}, {"member": "1.70 nm, of W45", "r²SCAN": 3.91, "PBEsol": 3.96, "RPBE": 3.43}], "agreement": {"margin": 0.03, "all methods": {"on_each_member's_sign": {"agree": 6, "disagree": 0}, "on_each_pair's_order": {"agree": 10, "disagree": 0, "too_close_to_tell": 5}}, "PBEsol against r²SCAN": {"on_each_member's_sign": {"agree": 6, "disagree": 0}, "on_each_pair's_order": {"agree": 10, "disagree": 0, "too_close_to_tell": 5}, "mean_difference": 0.0783, "mean_absolute_difference_as_percent_of_the_mean_size": 2.1, "mean_absolute_difference_in_changes_between_members_as_percent_of_their_mean_size": 43.3}, "RPBE against r²SCAN": {"on_each_member's_sign": {"agree": 6, "disagree": 0}, "on_each_pair's_order": {"agree": 11, "disagree": 0, "too_close_to_tell": 4}, "mean_difference": -0.477, "mean_absolute_difference_as_percent_of_the_mean_size": 12.6, "mean_absolute_difference_in_changes_between_members_as_percent_of_their_mean_size": 5.7}}}]}